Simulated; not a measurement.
{"material": "amorphous Sr₄₈Si₄₃Y₉ oxynitride with 20% N", "family": "silicate, aluminate and oxynitride glasses", "design": {"Al": 0, "Mg": 0, "Sr": 48, "La": 0, "Y": 9, "Sc": 0, "Ta": 0, "Ti": 0, "nitrogen": 20}, "nominal_atomic_percent": {"Sr": 20.5, "Si": 18.37, "Y": 3.85, "O": 45.83, "N": 11.46}, "method": "One small cell of this glass, which a learned potential quenched from the melt. r²SCAN in the DFT code relaxed the atoms without spin, in a cell whose volume the potential had set, and HSE06 was run on the result. A gap lies between a cell's highest filled and lowest empty levels at Γ, so tail and defect states count. The formation energy is from the elements' crystals and O₂ and N₂ molecules, with no correction. The quench is many orders of magnitude faster than any real melt's, and the glass has no hydrogen or pores, so a deposited film may be denser or lighter. This composition may crystallise, unmix or lose nitrogen when it is really melted.", "check_against_measurements": "None of these values has been checked against measurements.", "atoms_in_the_cell": {"N": 9, "O": 37, "Si": 15, "Sr": 16, "Y": 3}, "shows_crystalline_order": false, "formation_energy_ev_per_atom": -2.826, "r2scan_gap_ev": 3.474, "hse06_gap_ev": 4.293, "relaxation": {"converged": true, "steps": 9, "energy_change_ev": -0.118, "largest_force_left_ev_per_angstrom": 0.037}, "structure_from_the_learned_potential": {"cubic_cell_side_angstrom": 10.659, "positions_angstrom": {"N": [[4.071, 10.64, 3.883], [2.949, 10.483, 6.715], [4.875, 10.068, 8.972], [8.536, 0.08, 6.882], [4.541, 0.49, 0.941], [5.165, 1.092, 6.468], [5.59, 6.922, 6.351], [10.522, 5.805, 8.089], [9.43, 9.56, 1.26]], "O": [[1.08, 8.377, 0.191], [7.558, 5.213, 3.348], [6.446, 1.568, 9.84], [8.864, 9.972, 9.317], [6.26, 5.241, 8.46], [3.731, 4.095, 0.325], [1.041, 9.166, 2.789], [3.04, 7.38, 5.163], [3.599, 5.004, 6.066], [1.27, 3.405, 8.462], [8.115, 6.678, 7.096], [3.312, 6.899, 7.907], [3.354, 1.715, 8.649], [6.867, 9.902, 0.353], [10.146, 8.442, 7.361], [6.665, 5.591, 0.812], [4.968, 5.101, 2.59], [10.175, 6.656, 5.385], [0.737, 3.031, 0.903], [2.372, 5.458, 2.338], [5.822, 1.927, 2.923], [2.808, 2.061, 5.238], [10.622, 3.661, 6.235], [0.081, 0.55, 5.3], [0.345, 0.114, 8.205], [8.51, 9.877, 4.36], [8.461, 1.864, 4.762], [7.018, 4.402, 6.101], [8.023, 7.691, 10.25], [9.914, 5.267, 1.147], [3.25, 2.192, 2.411], [1.132, 0.321, 0.796], [9.281, 3.347, 8.548], [8.804, 2.786, 1.363], [10.469, 3.71, 3.294], [3.858, 6.715, 0.649], [6.337, 7.505, 2.759]], "Si": [[9.766, 6.821, 6.977], [3.719, 5.303, 1.469], [3.793, 0.698, 5.427], [5.64, 0.201, 10.312], [4.453, 1.062, 2.567], [4.198, 0.505, 7.82], [0.513, 9.486, 1.246], [3.905, 6.628, 6.364], [10.566, 4.119, 7.841], [8.356, 9.186, 0.009], [9.618, 9.955, 7.874], [6.679, 5.789, 6.955], [9.085, 0.441, 5.328], [6.453, 5.939, 2.379], [10.127, 3.75, 1.681]], "Sr": [[1.223, 6.02, 0.045], [1.168, 1.442, 3.254], [8.445, 5.431, 9.829], [6.409, 9.348, 5.977], [8.902, 7.699, 3.099], [1.565, 5.163, 4.62], [7.217, 2.218, 7.582], [5.002, 3.54, 4.678], [3.706, 4.328, 8.408], [2.274, 9.0, 8.819], [9.925, 1.518, 10.154], [3.767, 8.257, 2.777], [5.601, 7.407, 9.736], [6.187, 3.232, 0.887], [7.836, 0.658, 2.501], [1.174, 8.929, 5.265]], "Y": [[2.687, 1.96, 0.284], [1.404, 1.645, 6.957], [8.833, 4.029, 4.76]]}}, "structure_relaxed_by_dft": {"cubic_cell_side_angstrom": 10.659, "positions_angstrom": {"N": [[4.116, 10.626, 3.885], [2.976, 10.448, 6.703], [4.926, 10.08, 8.927], [8.55, 0.075, 6.882], [4.567, 0.569, 0.91], [5.141, 1.172, 6.466], [5.586, 6.922, 6.253], [10.499, 5.806, 8.072], [9.404, 9.573, 1.261]], "O": [[1.052, 8.381, 0.171], [7.543, 5.171, 3.326], [6.47, 1.589, 9.805], [8.874, 9.993, 9.323], [6.242, 5.307, 8.422], [3.727, 4.112, 0.339], [0.961, 9.113, 2.797], [3.017, 7.348, 5.177], [3.598, 4.985, 6.098], [1.285, 3.438, 8.411], [8.119, 6.719, 7.052], [3.377, 6.907, 7.918], [3.31, 1.669, 8.661], [6.869, 9.93, 0.347], [10.165, 8.456, 7.374], [6.667, 5.563, 0.799], [4.958, 5.135, 2.615], [10.216, 6.729, 5.371], [0.713, 3.053, 0.893], [2.349, 5.414, 2.348], [5.796, 1.949, 2.949], [2.777, 2.032, 5.221], [10.552, 3.655, 6.229], [0.086, 0.535, 5.288], [0.366, 0.114, 8.223], [8.524, 9.843, 4.366], [8.448, 1.81, 4.75], [7.053, 4.41, 6.111], [8.006, 7.714, 10.221], [9.891, 5.272, 1.141], [3.215, 2.151, 2.417], [1.13, 0.308, 0.843], [9.3, 3.356, 8.587], [8.81, 2.755, 1.43], [10.478, 3.746, 3.296], [3.848, 6.738, 0.713], [6.378, 7.498, 2.709]], "Si": [[9.776, 6.851, 6.963], [3.703, 5.311, 1.491], [3.793, 0.693, 5.416], [5.66, 0.225, 10.283], [4.45, 1.063, 2.565], [4.201, 0.514, 7.807], [0.492, 9.469, 1.251], [3.91, 6.614, 6.365], [10.553, 4.126, 7.83], [8.342, 9.196, 10.655], [9.636, 9.966, 7.891], [6.683, 5.827, 6.917], [9.099, 0.401, 5.324], [6.462, 5.928, 2.361], [10.11, 3.764, 1.685]], "Sr": [[1.206, 6.01, 0.049], [1.12, 1.461, 3.236], [8.43, 5.459, 9.787], [6.428, 9.333, 6.088], [8.943, 7.698, 3.109], [1.56, 5.165, 4.649], [7.267, 2.197, 7.56], [5.036, 3.574, 4.694], [3.725, 4.298, 8.408], [2.271, 8.983, 8.798], [9.905, 1.513, 10.194], [3.892, 8.205, 2.887], [5.573, 7.402, 9.78], [6.202, 3.207, 0.906], [7.781, 0.595, 2.52], [1.196, 8.935, 5.233]], "Y": [[2.667, 1.97, 0.3], [1.401, 1.64, 6.962], [8.808, 3.966, 4.729]]}}, "run_times": ["a learned potential's quench at 7 K/ps in LAMMPS, 4 melts to a run, 4 runs (396 to 400 atoms): 2,605 to 2,645 s each on 4 vCPUs (AMD EPYC).", "a learned potential's quench of 6 small cells in LAMMPS (80 atoms): 163 s on 4 vCPUs (AMD EPYC).", "r²SCAN relaxation, 6 runs (77 to 80 atoms): 28 to 72 s each on 16 vCPUs (AMD EPYC, Intel Xeon).", "r²SCAN single point, 6 runs (77 to 80 atoms): 7 to 14 s each on 16 vCPUs (AMD EPYC, Intel Xeon).", "HSE06 single point, 6 runs (77 to 80 atoms): 18 to 27 s each on 16 vCPUs (Intel Xeon)."]}